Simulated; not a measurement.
{"formula": "Mo8Mn", "space_group": "I4/mmm", "property": "orbital make-up of the electronic states", "method": {"name": "r²SCAN, with Löwdin's projections of the states", "program": "our DFT code", "known_error": "In our tests on 61 crystals, our DFT code and VASP agreed within 0.05 eV on a centre and 1 point on a share nine times in ten, but another choice of orbitals often changes a share by 10 to 60% of itself, and typically moves a centre by 0.1 eV, or by 0.3 for an early metal's d and 0.7 for a metal's p."}, "notes": ["Our DFT code projects the states on free atoms' orbitals, made orthogonal by Löwdin's method, and our own script averages over energy, so counts and shares are approximate.", "A shell's centre is the mean energy of the middle 80% of its filled states, over all its element's atoms, and its marks are the means around their 10% and 90% points. Its count includes its share of the bonds, so a formally empty shell has one too.", "Energies are from the Fermi level, and states are counted down to −12 eV, or −17 for Mo 4d. A shell may have gaps between its marks, so its centre is a mean and needn't be a level. Weight in a distant band can pull a mark far out, and the centre too.", "Densities of states are of both spins, and are converged to about 5%, except beside narrow peaks and in dips. Those at the Fermi level are averaged over about 0.1 eV, so beside a steep edge they take in its tail.", "The rest of the states lies in shells that aren't named, such as most elements' outer s, or in no orbital, as between the atoms. Most metals' empty p shells aren't projected on, so their neighbours' counts and shares take in part of that weight.", "The remaining notes are on the crystal's structure and ground state.", "r²SCAN can give a metal moments that are too large, or that the real one lacks, and can choose the wrong order."], "values": {"filled_shells": {"Mo 4d": {"electrons_per_atom": 5.2, "centre_eV": -2.71, "lower_mark_eV": -4.6, "upper_mark_eV": -0.8}, "Mn 3d": {"electrons_per_atom": 5.6, "centre_eV": -2.54, "lower_mark_eV": -4.1, "upper_mark_eV": -0.6}}, "states_at_the_fermi_level_per_eV_per_atom": 0.65, "mean_states_per_eV_per_atom_in_ranges_from_the_fermi_level": {"−1.5 to 0 eV": 0.87, "−0.3 to 0 eV": 0.81, "0 to 0.3 eV": 0.5, "0 to 1.5 eV": 0.76}, "shares_at_the_fermi_level_percent": {"Mo 4d": 74, "Mn 3d": 11, "the rest": 15}, "states_at_the_fermi_level_per_eV_per_atom_of_its_element": {"Mo 4d": 0.54, "Mn 3d": 0.63}}, "structure": {"cell": {"a": 9.4, "c": 3.142}, "sites": [["Mo", "8h", 0.3324, 0.3324, 0], ["Mo", "8i", 0.3304, 0, 0], ["Mn", "2a", 0, 0, 0]], "relaxed_in": "r²SCAN", "starting_structure": "a guess, made by putting other elements into a known structure and scaling its cell"}, "ground_state": {"method": "r²SCAN", "program": "our DFT code", "energy_above_hull_meV_per_atom": 47, "magnetic_order": "antiferromagnetic"}, "notes_on_the_results": {"notes": ["Within 1.5 eV of the Fermi level the density of states, per eV and atom and averaged over about 0.1 eV, is highest (1.30) at the lower end of that range. Within 1.5 eV of the Fermi level it is lowest (0.47) at +0.20 eV."]}, "run_times": {"this_property": ["Our DFT code, r²SCAN single point with density of states (18 atoms, 176 k-points, 1,029-point k-mesh for the density of states, spin-polarised): 65 s on 16 vCPUs (AMD EPYC)."]}}